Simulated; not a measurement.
{"material": "amorphous Si₄₅Ta₃₃Al₂₂ oxide", "family": "silicate, aluminate and oxynitride glasses", "design": {"Al": 22, "Mg": 0, "Sr": 0, "La": 0, "Y": 0, "Sc": 0, "Ta": 33, "Ti": 0, "nitrogen": 0}, "nominal_atomic_percent": {"Si": 14.73, "Ta": 10.8, "Al": 7.2, "O": 67.27}, "method": "One small cell of this glass, which a learned potential quenched from the melt. r²SCAN in the DFT code relaxed the atoms without spin, in a cell whose volume the potential had set, and HSE06 was run on the result. A gap lies between a cell's highest filled and lowest empty levels at Γ, so tail and defect states count. The formation energy is from the elements' crystals and O₂ and N₂ molecules, with no correction. The quench is many orders of magnitude faster than any real melt's, and the glass has no hydrogen or pores, so a deposited film may be denser or lighter. This composition may crystallise or unmix when it is really melted.", "check_against_measurements": "None of these values has been checked against measurements.", "atoms_in_the_cell": {"Al": 5, "O": 52, "Si": 11, "Ta": 9}, "shows_crystalline_order": false, "formation_energy_ev_per_atom": -2.956, "r2scan_gap_ev": 3.81, "hse06_gap_ev": 4.985, "relaxation": {"converged": true, "steps": 7, "energy_change_ev": -0.204, "largest_force_left_ev_per_angstrom": 0.037}, "structure_from_the_learned_potential": {"cubic_cell_side_angstrom": 10.604, "positions_angstrom": {"Al": [[10.508, 7.986, 7.414], [3.633, 5.876, 1.132], [8.711, 1.047, 4.29], [7.081, 2.421, 0.915], [9.483, 9.503, 9.91]], "O": [[6.474, 7.25, 7.02], [0.519, 2.839, 1.839], [1.555, 5.532, 5.252], [3.746, 1.828, 0.476], [3.945, 7.617, 8.446], [1.852, 0.201, 1.046], [8.442, 3.213, 1.632], [2.058, 5.35, 7.935], [4.873, 3.578, 8.471], [9.786, 9.518, 8.004], [5.782, 3.588, 0.484], [4.538, 10.463, 3.386], [7.742, 0.579, 7.747], [1.656, 1.828, 9.512], [7.181, 0.302, 4.008], [10.034, 5.178, 1.039], [3.203, 3.664, 6.34], [3.41, 4.366, 1.903], [6.053, 1.245, 1.821], [10.229, 0.406, 10.286], [10.094, 3.129, 10.067], [4.261, 5.483, 10.115], [1.133, 7.847, 8.639], [5.561, 3.292, 3.375], [2.755, 2.048, 3.111], [2.245, 6.707, 0.449], [6.634, 5.687, 4.14], [4.022, 1.374, 7.32], [3.89, 6.217, 6.225], [3.179, 9.115, 6.033], [0.007, 6.82, 3.372], [7.764, 9.679, 9.889], [6.434, 9.068, 2.358], [2.376, 7.63, 3.818], [3.265, 10.396, 9.336], [9.391, 0.321, 5.705], [8.259, 2.767, 4.451], [9.996, 0.781, 3.109], [6.788, 5.218, 9.233], [5.7, 3.037, 6.061], [5.154, 8.094, 4.639], [7.73, 1.745, 10.1], [7.934, 6.918, 2.219], [0.433, 7.834, 5.784], [7.742, 4.731, 6.372], [9.902, 8.202, 0.437], [4.84, 6.752, 2.022], [5.63, 0.647, 9.324], [10.185, 1.553, 7.904], [9.266, 6.797, 7.851], [5.203, 9.64, 7.431], [1.792, 10.354, 3.829]], "Si": [[0.035, 1.724, 9.453], [9.273, 0.356, 7.27], [1.081, 6.968, 4.607], [5.426, 4.421, 9.724], [6.112, 10.577, 2.884], [9.888, 3.53, 1.027], [2.644, 0.883, 10.376], [7.218, 0.468, 9.3], [4.444, 2.896, 7.061], [2.656, 5.18, 6.411], [4.491, 0.176, 8.311]], "Ta": [[9.698, 6.87, 1.726], [3.247, 9.28, 4.211], [7.631, 5.97, 7.689], [1.126, 1.114, 2.542], [6.166, 7.287, 3.126], [2.488, 6.734, 9.185], [6.805, 3.839, 4.756], [4.21, 2.734, 2.124], [4.685, 7.961, 6.687]]}}, "structure_relaxed_by_dft": {"cubic_cell_side_angstrom": 10.604, "positions_angstrom": {"Al": [[10.485, 7.984, 7.408], [3.659, 5.876, 1.102], [8.734, 1.061, 4.324], [7.09, 2.399, 0.902], [9.467, 9.5, 9.941]], "O": [[6.505, 7.237, 6.984], [0.533, 2.855, 1.782], [1.572, 5.518, 5.224], [3.71, 1.82, 0.493], [3.936, 7.59, 8.412], [1.798, 0.216, 1.068], [8.447, 3.204, 1.626], [2.091, 5.358, 7.918], [4.858, 3.564, 8.478], [9.778, 9.509, 8.021], [5.771, 3.56, 0.486], [4.569, 10.475, 3.457], [7.739, 0.543, 7.749], [1.623, 1.84, 9.535], [7.219, 0.31, 4.0], [10.021, 5.192, 0.999], [3.208, 3.655, 6.329], [3.429, 4.372, 1.893], [6.053, 1.24, 1.822], [10.182, 0.423, 10.283], [10.057, 3.143, 10.038], [4.288, 5.49, 10.095], [1.127, 7.844, 8.633], [5.571, 3.279, 3.394], [2.795, 2.089, 3.098], [2.271, 6.701, 0.434], [6.624, 5.692, 4.136], [4.022, 1.356, 7.332], [3.883, 6.234, 6.201], [3.194, 9.109, 6.019], [0.024, 6.827, 3.355], [7.747, 9.662, 9.919], [6.418, 9.065, 2.399], [2.373, 7.656, 3.814], [3.229, 10.403, 9.35], [9.427, 0.304, 5.716], [8.241, 2.786, 4.483], [10.014, 0.843, 3.124], [6.801, 5.182, 9.218], [5.712, 3.014, 6.08], [5.151, 8.075, 4.622], [7.732, 1.734, 10.084], [7.95, 6.928, 2.22], [0.438, 7.811, 5.783], [7.737, 4.743, 6.372], [9.928, 8.184, 0.442], [4.841, 6.768, 2.025], [5.619, 0.63, 9.344], [10.177, 1.549, 7.9], [9.273, 6.774, 7.872], [5.159, 9.597, 7.468], [1.799, 10.433, 3.885]], "Si": [[0.001, 1.732, 9.447], [9.274, 0.349, 7.278], [1.096, 6.962, 4.595], [5.436, 4.402, 9.728], [6.123, 10.593, 2.907], [9.878, 3.536, 0.994], [2.602, 0.892, 10.39], [7.216, 0.449, 9.298], [4.438, 2.886, 7.069], [2.667, 5.174, 6.385], [4.472, 0.163, 8.343]], "Ta": [[9.7, 6.862, 1.72], [3.217, 9.326, 4.214], [7.636, 5.958, 7.691], [1.136, 1.184, 2.557], [6.172, 7.29, 3.129], [2.482, 6.744, 9.155], [6.781, 3.842, 4.764], [4.229, 2.746, 2.099], [4.727, 7.94, 6.646]]}}, "run_times": ["a learned potential's quench at 7 K/ps in LAMMPS, 4 melts to a run, 4 runs (400 to 401 atoms): 4,113 to 4,264 s each on 4 vCPUs (AMD EPYC).", "a learned potential's quench of 6 small cells in LAMMPS (79 atoms): 195 s on 4 vCPUs (AMD EPYC).", "r²SCAN relaxation, 6 runs (77 to 80 atoms): 37 to 75 s each on 16 vCPUs (AMD EPYC).", "r²SCAN single point, 6 runs (77 to 80 atoms): 9 to 37 s each on 16 vCPUs (AMD EPYC, Intel Xeon).", "HSE06 single point, 6 runs (77 to 80 atoms): 13 to 60 s each on 16 vCPUs (AMD EPYC, Intel Xeon)."]}